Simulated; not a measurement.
{"series": "Diffusion of the W interstitial along grain boundaries of WSi2 (C11b)", "what_changes": "the boundary", "about": "These values are gathered from the members' own records, and the series may have further members that aren't given here. A pair of members is compared in the methods that have both. The methods disagree on it if two put it in opposite orders, each by more than any stated margin, and it's otherwise too close to tell if one is within that margin. Signs are counted likewise. A percentage is null where the mean size is within the margin. Agreement between methods doesn't show that they're right.", "quantities": [{"quantity": "migration barrier in the easiest direction, in eV", "methods_and_checks": ["r²SCAN forms and saddles in the DFT code, from a learned potential's search, with the other methods as single points on those structures, scaled to their own lattices. They're at 0 K, with one defect in a small periodic cell. Each migration barrier counts from the lowest state in its own cell, so a boundary that binds the mover can have a higher one than the crystal and still carry more. A migration barrier leaves out the cost of forming the defect. Antisites weren't sought beside a guest, while one of the host's own defects stands for any small group that was found with that atom less or more. Too few measurements could be compared to pass or fail our migration barriers in conducting compounds. The mean error of r²SCAN was 1.56 eV for 3 loosely measured activation energies of guests in films of TiN (205% of their size, with all of ours too high). Such measurements disagree widely, and a film may have open gaps between its grains."], "members": [{"member": "(103)[010] symmetric tilt boundary", "r²SCAN": 2.39, "PBEsol": 2.23, "RPBE": 2.22}, {"member": "(211) twin boundary", "note": "At the boundary its lowest form is W on Si and what that has displaced, which in r²SCAN is 0.37 eV under the lowest listed one with no antisite. For the W interstitial, at the boundary: its lowest form has an atom on another element's site, and might come apart. For the W interstitial, at the boundary: its route along [1-20] passes a form with an atom on another element's site, and such routes weren't sought systematically. For the W interstitial, at the boundary: its highest hop along [1-20] moves 4 atoms at once, by 7.7 Å in all, in a cell only 8.4 Å wide, so its barrier may depend on that width.", "r²SCAN": 2.69, "PBEsol": 2.67, "RPBE": 2.49}, {"member": "(112)[1-10] symmetric tilt boundary", "note": "For the W interstitial, at the boundary: its route along [1-10] passes a form with an atom on another element's site, and such routes weren't sought systematically.", "r²SCAN": 2.28, "PBEsol": 2.26, "RPBE": 2.06}, {"member": "(114)[1-10] symmetric tilt boundary", "note": "For the W interstitial, at the boundary: its route along [1-10] passes a form with an atom on another element's site, and such routes weren't sought systematically.", "r²SCAN": 2.38, "PBEsol": 2.27, "RPBE": 2.12}], "agreement": {"margin": 0.05, "all methods": {"on_each_member's_sign": {"agree": 4, "disagree": 0}, "on_each_pair's_order": {"agree": 3, "disagree": 0, "too_close_to_tell": 3}}, "PBEsol against r²SCAN": {"on_each_member's_sign": {"agree": 4, "disagree": 0}, "on_each_pair's_order": {"agree": 3, "disagree": 0, "too_close_to_tell": 3}, "mean_difference": -0.0775, "mean_absolute_difference_as_percent_of_the_mean_size": 3.2, "mean_absolute_difference_in_changes_between_members_as_percent_of_their_mean_size": 41.1}, "RPBE against r²SCAN": {"on_each_member's_sign": {"agree": 4, "disagree": 0}, "on_each_pair's_order": {"agree": 5, "disagree": 0, "too_close_to_tell": 1}, "mean_difference": -0.212, "mean_absolute_difference_as_percent_of_the_mean_size": 8.7, "mean_absolute_difference_in_changes_between_members_as_percent_of_their_mean_size": 23.4}}}, {"quantity": "segregation energy of the lowest state, in eV (negative where it's bound)", "methods_and_checks": ["r²SCAN forms and saddles in the DFT code, from a learned potential's search, with the other methods as single points on those structures, scaled to their own lattices. They're at 0 K, with one defect in a small periodic cell. Each migration barrier counts from the lowest state in its own cell, so a boundary that binds the mover can have a higher one than the crystal and still carry more. A migration barrier leaves out the cost of forming the defect. Antisites weren't sought beside a guest, while one of the host's own defects stands for any small group that was found with that atom less or more. Too few measurements could be compared to pass or fail our migration barriers in conducting compounds. The mean error of r²SCAN was 1.56 eV for 3 loosely measured activation energies of guests in films of TiN (205% of their size, with all of ours too high). Such measurements disagree widely, and a film may have open gaps between its grains. The perfect crystal's energy, from which a segregation energy counts, is corrected to a cell of 432 sites, by a method's own change there, or else by that of r²SCAN (or RPBE, for RPBE+D4). In MoSi2 and WSi2 a defect's energy can converge slowly with the cell's size. So a weak binding's sign may differ at a lower coverage. "], "members": [{"member": "(103)[010] symmetric tilt boundary", "note": "For the W interstitial, in the perfect crystal: its route in any direction passes a form with an atom on another element's site, and such routes weren't sought systematically.", "r²SCAN": -3.3, "PBEsol": -3.24, "RPBE": -3.22}, {"member": "(211) twin boundary", "note": "At the boundary its lowest form is W on Si and what that has displaced, which in r²SCAN is 0.37 eV under the lowest listed one with no antisite. For the W interstitial, at the boundary: its lowest form has an atom on another element's site, and might come apart. For the W interstitial, at the boundary: its route along [1-20] passes a form with an atom on another element's site, and such routes weren't sought systematically. For the W interstitial, at the boundary: its highest hop along [1-20] moves 4 atoms at once, by 7.7 Å in all, in a cell only 8.4 Å wide, so its barrier may depend on that width. For the W interstitial, in the perfect crystal: its route in any direction passes a form with an atom on another element's site, and such routes weren't sought systematically.", "r²SCAN": -5.55, "PBEsol": -5.57, "RPBE": -5.23}, {"member": "(112)[1-10] symmetric tilt boundary", "note": "For the W interstitial, at the boundary: its route along [1-10] passes a form with an atom on another element's site, and such routes weren't sought systematically. For the W interstitial, in the perfect crystal: its route in any direction passes a form with an atom on another element's site, and such routes weren't sought systematically.", "r²SCAN": -6.1, "PBEsol": -6.33, "RPBE": -5.81}, {"member": "(114)[1-10] symmetric tilt boundary", "note": "For the W interstitial, at the boundary: its route along [1-10] passes a form with an atom on another element's site, and such routes weren't sought systematically. For the W interstitial, in the perfect crystal: its route in any direction passes a form with an atom on another element's site, and such routes weren't sought systematically.", "r²SCAN": -5.66, "PBEsol": -5.56, "RPBE": -5.23}], "agreement": {"margin": 0.05, "all methods": {"on_each_member's_sign": {"agree": 4, "disagree": 0}, "on_each_pair's_order": {"agree": 5, "disagree": 0, "too_close_to_tell": 1}}, "PBEsol against r²SCAN": {"on_each_member's_sign": {"agree": 4, "disagree": 0}, "on_each_pair's_order": {"agree": 5, "disagree": 0, "too_close_to_tell": 1}, "mean_difference": -0.0225, "mean_absolute_difference_as_percent_of_the_mean_size": 2.0, "mean_absolute_difference_in_changes_between_members_as_percent_of_their_mean_size": 12.6}, "RPBE against r²SCAN": {"on_each_member's_sign": {"agree": 4, "disagree": 0}, "on_each_pair's_order": {"agree": 5, "disagree": 0, "too_close_to_tell": 1}, "mean_difference": 0.28, "mean_absolute_difference_as_percent_of_the_mean_size": 5.4, "mean_absolute_difference_in_changes_between_members_as_percent_of_their_mean_size": 12.7}}}, {"quantity": "migration barrier in the easiest direction less the perfect crystal's, in eV", "methods_and_checks": ["r²SCAN forms and saddles in the DFT code, from a learned potential's search, with the other methods as single points on those structures, scaled to their own lattices. They're at 0 K, with one defect in a small periodic cell. Each migration barrier counts from the lowest state in its own cell, so a boundary that binds the mover can have a higher one than the crystal and still carry more. A migration barrier leaves out the cost of forming the defect. Antisites weren't sought beside a guest, while one of the host's own defects stands for any small group that was found with that atom less or more. Too few measurements could be compared to pass or fail our migration barriers in conducting compounds. The mean error of r²SCAN was 1.56 eV for 3 loosely measured activation energies of guests in films of TiN (205% of their size, with all of ours too high). Such measurements disagree widely, and a film may have open gaps between its grains."], "members": [{"member": "(103)[010] symmetric tilt boundary", "note": "For the W interstitial, in the perfect crystal: its route in any direction passes a form with an atom on another element's site, and such routes weren't sought systematically.", "r²SCAN": 0.74, "PBEsol": 0.65, "RPBE": 0.67}, {"member": "(211) twin boundary", "note": "At the boundary its lowest form is W on Si and what that has displaced, which in r²SCAN is 0.37 eV under the lowest listed one with no antisite. For the W interstitial, at the boundary: its lowest form has an atom on another element's site, and might come apart. For the W interstitial, at the boundary: its route along [1-20] passes a form with an atom on another element's site, and such routes weren't sought systematically. For the W interstitial, at the boundary: its highest hop along [1-20] moves 4 atoms at once, by 7.7 Å in all, in a cell only 8.4 Å wide, so its barrier may depend on that width. For the W interstitial, in the perfect crystal: its route in any direction passes a form with an atom on another element's site, and such routes weren't sought systematically.", "r²SCAN": 1.04, "PBEsol": 1.1, "RPBE": 0.95}, {"member": "(112)[1-10] symmetric tilt boundary", "note": "For the W interstitial, at the boundary: its route along [1-10] passes a form with an atom on another element's site, and such routes weren't sought systematically. For the W interstitial, in the perfect crystal: its route in any direction passes a form with an atom on another element's site, and such routes weren't sought systematically.", "r²SCAN": 0.63, "PBEsol": 0.68, "RPBE": 0.51}, {"member": "(114)[1-10] symmetric tilt boundary", "note": "For the W interstitial, at the boundary: its route along [1-10] passes a form with an atom on another element's site, and such routes weren't sought systematically. For the W interstitial, in the perfect crystal: its route in any direction passes a form with an atom on another element's site, and such routes weren't sought systematically.", "r²SCAN": 0.73, "PBEsol": 0.69, "RPBE": 0.57}], "agreement": {"margin": 0.05, "all methods": {"on_each_member's_sign": {"agree": 4, "disagree": 0}, "on_each_pair's_order": {"agree": 3, "disagree": 0, "too_close_to_tell": 3}}, "PBEsol against r²SCAN": {"on_each_member's_sign": {"agree": 4, "disagree": 0}, "on_each_pair's_order": {"agree": 3, "disagree": 0, "too_close_to_tell": 3}, "mean_difference": -0.005, "mean_absolute_difference_as_percent_of_the_mean_size": 7.6, "mean_absolute_difference_in_changes_between_members_as_percent_of_their_mean_size": 43.5}, "RPBE against r²SCAN": {"on_each_member's_sign": {"agree": 4, "disagree": 0}, "on_each_pair's_order": {"agree": 5, "disagree": 0, "too_close_to_tell": 1}, "mean_difference": -0.11, "mean_absolute_difference_as_percent_of_the_mean_size": 14.0, "mean_absolute_difference_in_changes_between_members_as_percent_of_their_mean_size": 24.2}}}, {"quantity": "activation energy of that mover's dilute flux in the easiest direction less the perfect crystal's, in eV (with the segregation energy counted)", "methods_and_checks": ["r²SCAN forms and saddles in the DFT code, from a learned potential's search, with the other methods as single points on those structures, scaled to their own lattices. They're at 0 K, with one defect in a small periodic cell. Each migration barrier counts from the lowest state in its own cell, so a boundary that binds the mover can have a higher one than the crystal and still carry more. A migration barrier leaves out the cost of forming the defect. Antisites weren't sought beside a guest, while one of the host's own defects stands for any small group that was found with that atom less or more. Too few measurements could be compared to pass or fail our migration barriers in conducting compounds. The mean error of r²SCAN was 1.56 eV for 3 loosely measured activation energies of guests in films of TiN (205% of their size, with all of ours too high). Such measurements disagree widely, and a film may have open gaps between its grains. The perfect crystal's energy, from which a segregation energy counts, is corrected to a cell of 432 sites, by a method's own change there, or else by that of r²SCAN (or RPBE, for RPBE+D4). In MoSi2 and WSi2 a defect's energy can converge slowly with the cell's size. So a weak binding's sign may differ at a lower coverage. "], "members": [{"member": "(103)[010] symmetric tilt boundary", "note": "For the W interstitial, in the perfect crystal: its route in any direction passes a form with an atom on another element's site, and such routes weren't sought systematically.", "r²SCAN": -2.56, "PBEsol": -2.59, "RPBE": -2.55}, {"member": "(211) twin boundary", "note": "At the boundary its lowest form is W on Si and what that has displaced, which in r²SCAN is 0.37 eV under the lowest listed one with no antisite. For the W interstitial, at the boundary: its lowest form has an atom on another element's site, and might come apart. For the W interstitial, at the boundary: its route along [1-20] passes a form with an atom on another element's site, and such routes weren't sought systematically. For the W interstitial, at the boundary: its highest hop along [1-20] moves 4 atoms at once, by 7.7 Å in all, in a cell only 8.4 Å wide, so its barrier may depend on that width. For the W interstitial, in the perfect crystal: its route in any direction passes a form with an atom on another element's site, and such routes weren't sought systematically.", "r²SCAN": -4.51, "PBEsol": -4.48, "RPBE": -4.28}, {"member": "(112)[1-10] symmetric tilt boundary", "note": "For the W interstitial, at the boundary: its route along [1-10] passes a form with an atom on another element's site, and such routes weren't sought systematically. For the W interstitial, in the perfect crystal: its route in any direction passes a form with an atom on another element's site, and such routes weren't sought systematically.", "r²SCAN": -5.48, "PBEsol": -5.65, "RPBE": -5.3}, {"member": "(114)[1-10] symmetric tilt boundary", "note": "For the W interstitial, at the boundary: its route along [1-10] passes a form with an atom on another element's site, and such routes weren't sought systematically. For the W interstitial, in the perfect crystal: its route in any direction passes a form with an atom on another element's site, and such routes weren't sought systematically.", "r²SCAN": -4.93, "PBEsol": -4.86, "RPBE": -4.65}], "agreement": {"margin": 0.05, "all methods": {"on_each_member's_sign": {"agree": 4, "disagree": 0}, "on_each_pair's_order": {"agree": 6, "disagree": 0}}, "PBEsol against r²SCAN": {"on_each_member's_sign": {"agree": 4, "disagree": 0}, "on_each_pair's_order": {"agree": 6, "disagree": 0}, "mean_difference": -0.025, "mean_absolute_difference_as_percent_of_the_mean_size": 1.7, "mean_absolute_difference_in_changes_between_members_as_percent_of_their_mean_size": 8.5}, "RPBE against r²SCAN": {"on_each_member's_sign": {"agree": 4, "disagree": 0}, "on_each_pair's_order": {"agree": 6, "disagree": 0}, "mean_difference": 0.175, "mean_absolute_difference_as_percent_of_the_mean_size": 4.0, "mean_absolute_difference_in_changes_between_members_as_percent_of_their_mean_size": 9.4}}}]}